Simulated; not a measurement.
{"property": "segregation of a dopant, solute or vacancy to a planar fault", "host": "SiC", "host_structure": "4H", "fault": "double Shockley stacking fault (6,2) on (0 0 0 1)", "guest": "Bi on a site of Si, at a charge of +1", "series": ["Guests on sites of Si at the double Shockley stacking fault (6,2) on (0 0 0 1) in 4H-SiC"], "definition": "A segregation energy is that of the cell with the guest at a site, less that with it at the reference, 13.5 Å from the fault's middle. A negative one means that the fault binds the guest. The fault's numbers are Zhdanov's, counted towards the Si face. The cell has a uniform background of opposite charge, and no free carriers. The record is for this charge alone, which needn't be the stable one. The fault is polar: in r²SCAN an electron's potential energy steps by −0.258 eV across it, as the height rises towards the cation face. So a positive guest lies 0.258 eV higher anywhere above the fault, until free carriers screen the step. Its energies are shifted to count from the crystal on the other side, with the repeated cell's own field taken out. Every method takes r²SCAN's step, so they agree more than they otherwise would. The perfect crystal has two unlike sites, and the reference is the lower, which is hexagonal. Far from the fault the cubic one lies 0.086 eV higher in r²SCAN, and that much of such a site's energy isn't the fault's doing.", "method": "r²SCAN in VASP 6.6.1, with plane waves and PAW, in a fixed periodic cell of 288 sites, in which the faults lie 30 Å apart and the guest 10.7 Å from its images. The learned potential PET-MAD, which knows no charge, relaxed 24 starts, with the guest or its neighbours pushed off each site. r²SCAN relaxed every atom, from each ideal site, shaken and without symmetry. It took the PAW files C, Si and Bi_d, and our own optimiser moved the atoms. Any Bader charges are critic2's, on VASP's grid, and any moments are within the PAW spheres. The plane waves had a cutoff of 500 eV, with Gaussian smearing of 0.01 eV, and energies are taken to zero width. The k-mesh was 2×2×1, shifted off Γ. Each final structure was run with and without spin, unless it had closed shells and a gap of over 0.4 eV, and the lower state kept. HSE06 and PBEsol repeated the main sites as single points on r²SCAN's structures, at 500 and 500 eV. The structures were scaled by 1.001 for PBEsol, which brings the pure host to that functional's own volume. HSE06 began from r²SCAN's spin, at the one k-point (¼, ¼, ¼) and with a coarser grid for the orbitals, and its energies add r²SCAN's change from those to its own mesh and grid. There is no spin–orbit coupling, and no vibration or temperature. Neighbours are listed out to 2.30 Å, or to 1.22 times the nearest one's distance if that is more. The clean fault's and the perfect crystal's values are from smaller cells, with their own meshes and cutoffs. VASP's warning BRMIX is harmless where it comes from starting a charged cell with neutral atoms' densities.", "known_errors": "No segregation energy has been checked against a measurement. Wider or longer cells moved ten guests' energies by 0.003 eV (3%) on average, and at most by 0.019. A search with about three times the starts, and harder shakes, changed one of 32 cases drawn at random by over 0.01 eV: an interstitial H, by 0.08. None of those guests had a lone pair. Any checks and tests that are quoted were made in another program, our DFT code, on like cells. On 33 cases in semiconductors, the two programs' segregation energies differed on average by 0.005 eV (2%) in r²SCAN and 0.004 (2%) in HSE06, and at most by 0.04 of 1.5 eV.", "segregation_energy_on_the_site_nearest_the_fault's_middle_eV": {"r2SCAN": 0.137, "HSE06": 0.131, "PBEsol": 0.128}, "agreement": "The methods agree on the sign. They span 0.009, or 7% of their mean size.", "lowest_site_near_the_fault": {"height_ang": -3.46, "segregation_energy_eV": {"r2SCAN": 0.07, "HSE06": 0.062, "PBEsol": 0.064}}, "sites": [{"height_ang": -0.95, "segregation_energy_eV": {"r2SCAN": 0.137, "HSE06": 0.131, "PBEsol": 0.128}, "r2SCAN": {"without_the_guest": {"stacking": "cubic", "neighbours_ang": "3 C at 1.883, 1 C at 1.888"}, "neighbours_ang": "3 C at 2.137, 1 C at 2.143", "move_off_the_site_ang": 0.0, "bader_charge_e": 1.3, "gap_on_a_mesh_that_misses_the_band_edges_eV": 1.99}}, {"height_ang": 1.57, "segregation_energy_eV": {"r2SCAN": 0.202, "HSE06": 0.198, "PBEsol": 0.192}, "r2SCAN": {"without_the_guest": {"stacking": "cubic", "neighbours_ang": "3 C at 1.883, 1 C at 1.888"}, "neighbours_ang": "3 C at 2.137, 1 C at 2.142", "move_off_the_site_ang": 0.0, "bader_charge_e": 1.3, "gap_on_a_mesh_that_misses_the_band_edges_eV": 1.95}}, {"height_ang": -3.46, "segregation_energy_eV": {"r2SCAN": 0.07, "HSE06": 0.062, "PBEsol": 0.064}, "r2SCAN": {"without_the_guest": {"stacking": "cubic", "neighbours_ang": "3 C at 1.883, 1 C at 1.888"}, "neighbours_ang": "3 C at 2.137, 1 C at 2.142", "move_off_the_site_ang": 0.0, "bader_charge_e": 1.3, "gap_on_a_mesh_that_misses_the_band_edges_eV": 2.07}}, {"height_ang": 4.08, "segregation_energy_eV": {"r2SCAN": 0.278}, "r2SCAN": {"without_the_guest": {"stacking": "cubic", "neighbours_ang": "4 C at 1.884"}, "neighbours_ang": "4 C at 2.137", "move_off_the_site_ang": 0.0, "bader_charge_e": 1.3, "gap_on_a_mesh_that_misses_the_band_edges_eV": 1.96}}, {"height_ang": -13.53, "role": "the reference", "stands_at_eV": 0.0, "r2SCAN": {"without_the_guest": {"stacking": "hexagonal", "neighbours_ang": "3 C at 1.885, 1 C at 1.892"}, "neighbours_ang": "3 C at 2.139, 1 C at 2.145", "move_off_the_site_ang": 0.0, "bader_charge_e": 1.3, "gap_on_a_mesh_that_misses_the_band_edges_eV": 2.41}}, {"height_ang": 14.15, "segregation_energy_eV": {"r2SCAN": 0.344}, "r2SCAN": {"without_the_guest": {"stacking": "cubic", "neighbours_ang": "4 C at 1.883"}, "neighbours_ang": "4 C at 2.135", "move_off_the_site_ang": 0.01, "bader_charge_e": 1.4, "gap_on_a_mesh_that_misses_the_band_edges_eV": 2.34}}], "clean_fault_r2SCAN": {"energy_mJ_per_m2": -1.0, "expansion_along_the_normal_ang": -0.014, "volume_for_each_site_ang3": 10.31}, "perfect_crystal_r2SCAN": {"space_group": "P6_3mc (186)", "unstrained_cell_to_which_the_indices_refer": {"a_ang": 3.076, "b_ang": 3.076, "c_ang": 10.071, "alpha": 90.0, "beta": 90.0, "gamma": 120.0}, "bulk_modulus_at_fixed_shape_and_sites_GPa": 228, "unstrained_gap_on_its_own_denser_mesh_eV": 2.61}, "structures_r2SCAN": {"about": "The atoms are those nearest the guest, in Å from it, with z along the fault's normal.", "cell_ang": [[9.228, -5.328, 0.0], [0.0, 10.655, 0.0], [-1.538, 0.888, 30.199]], "at_a_height_of_-0.95_ang": ["Bi 0.000 0.000 0.000", "C 1.743 -1.006 -0.718", "C -1.742 -1.007 -0.718", "C 0.001 2.012 -0.719", "C 0.001 -0.001 2.143", "Si -3.147 -0.003 -0.002", "Si -1.572 2.727 -0.002", "Si 1.573 2.727 -0.002", "Si 3.148 -0.003 -0.002", "Si -1.575 -2.726 -0.001", "Si 1.576 -2.725 -0.002", "Si -1.576 0.909 2.585", "Si 1.577 0.910 2.585", "Si 0.001 -1.821 2.585", "Si 1.576 -0.910 -2.590", "Si -1.575 -0.910 -2.590", "Si 0.000 1.819 -2.590"], "at_the_reference": ["Bi 0.000 0.000 0.000", "C -1.742 -1.006 -0.728", "C 1.742 -1.006 -0.728", "C 0.000 2.012 -0.728", "C 0.000 0.000 2.145", "Si -3.146 -0.008 -0.004", "Si 1.567 2.729 -0.005", "Si 3.147 -0.008 -0.005", "Si -1.580 -2.721 -0.005", "Si 1.580 -2.722 -0.005", "Si -1.567 2.729 -0.005", "Si 0.000 1.821 2.589", "Si -1.577 -0.911 2.589", "Si 1.577 -0.911 2.588", "Si -1.575 -0.910 -2.598", "Si 0.000 1.818 -2.598", "Si 1.575 -0.910 -2.598"]}, "run_times": ["r²SCAN relaxation of the perfect crystal, in VASP (8 atoms): 614 s on 16 vCPUs (AMD EPYC).", "r²SCAN relaxation of a fault, with single points of it and of the perfect crystal, in VASP, 2 runs (24 to 40 atoms): 540 to 1,242 s each on 32 vCPUs (AMD EPYC).", "a search of a guest's sites and forms on the learned potential PET-MAD (288 atoms): 189 s on 16 vCPUs (AMD EPYC).", "r²SCAN runs of the wide cell without a guest, in VASP, 2 runs (288 atoms): 874 to 5,371 s each on 32 vCPUs (AMD EPYC, Intel Xeon).", "r²SCAN relaxation and single point of a guest at one site, in VASP, 6 runs (288 atoms): 2,718 to 5,758 s each on 32 vCPUs (AMD EPYC, Intel Xeon).", "HSE06 single points on r²SCAN's structures, in VASP, 4 runs (288 atoms): 2,042 to 2,990 s each on 32 vCPUs (AMD EPYC, Intel Xeon).", "PBEsol search for the perfect crystal's volume, in VASP (8 atoms): 41 s on 16 vCPUs (AMD EPYC).", "PBEsol single points on r²SCAN's structures, in VASP, 4 runs (288 atoms): 290 to 533 s each on 32 vCPUs (AMD EPYC, Intel Xeon)."]}